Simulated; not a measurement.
{"material": "Fm-3m CsF(110) on Pmc2₁ AlInN₂(100) [wurtzite (11-20)]", "family": "junctions of semiconductors and insulators", "design": {"substrate": "AlInN2", "film": "CsF", "fit": 1}, "method": "One abrupt interface between two stoichiometric slabs in vacuum, at 0 K, with the film strained to the substrate. Indices are on the axes of each space group's standard setting. Each crystal was relaxed beforehand in r²SCAN+rVV10 in VASP. The learned potential PET-MAD ranked its faces and endings, and with D3 chose the arrangement, and but for magnetic metals and some other magnets set the film's thinning and inner displacements and each slab's far face, which DFT holds as they are. r²SCAN+rVV10 in our DFT code (PAW, 480 eV, dipole correction) relaxed up to 6 Å on each side of the interface, and the same atoms of each slab alone, for up to three pairs of endings. The values are those of the pair with the highest work of separation less the cost of its two cuts, which is the potential's less what the bare slabs gain in DFT. Band edges are those of the unstrained bulk crystals in HSE06, plus any spin–orbit shift from r²SCAN in VASP, lined up by the atoms' potentials in each slab's middle, and followed to the interface along any field there.", "check_against_measurements": {"summary": "The valence offsets were compared with published measurements on 103 pairs, whatever face was measured, and the conduction offsets on 40, many of them derived from measured gaps. They were 0.91 and 0.93 eV off (root mean square). Half of the valence offsets were within 0.38 eV, but 19 missed by over 1 eV, and the worst by 3.9 eV. Sorted afterwards, those with a face that is said to be made neutral by a partly filled plane, or with a warning of a field, did no better than predicting no change, and those with a gap of over 6 eV were about 1.2 eV off. The work and the dipole are unchecked. About a fifth of the library was added after this comparison: most of its magnets, ordered alloys and semimetals, every crystal of over 24 atoms, and those with Pr, Nd or a noble gas.", "properties": {"valence offset": {"bar": "missed, with a mean error in a change of 0.92 eV, against a bar of 0.35 and 1.76 for predicting no change", "least_change_taken_as_resolved": "0.95 eV"}, "conduction offset": {"bar": "missed, with a mean error in a change of 0.70 eV, against a bar of 0.35 and 1.42 for predicting no change", "least_change_taken_as_resolved": "0.95 eV"}}}, "known_limit": "Our DFT code often warns that a k-mesh, which is shifted off Γ, lacks the crystal's symmetry. For 107 bulk crystals with that warning, the HSE06 gaps were within 0.1 eV of VASP's. Its effect on the slabs is untested.", "warnings": ["Under this face, AlInN₂'s ordered cell has planes with unlike shares of In and Al, where a random alloy's are alike. So its bare levels and the values belong to this ordering and ending, and needn't be the alloy's.", "AlInN₂ is a small ordered cell, which stands for a crystal whose mixed atoms are usually disordered. Its gap and band edges may differ from a random one's by a few tenths of an eV.", "Nothing tests how far the two crystals would react in time, or whether this interface could be grown. Other faces, endings or oxygen contents can give very different values."], "caution": "Some of these results are doubtful; see the notes after them.", "substrate": {"formula": "AlInN2", "space_group": "Pmc2_1", "lattice_lengths_A": [3.288, 5.762, 5.368], "face": "(100)", "cells_in_the_ending": 1, "outer_planes_before_relaxing": "Al₂N₂, In₂N₂ at 1.6 Å", "on_the_relaxed_bare_face": "each element's outermost atom lies at a depth of 0.0 Å for N, 0.3 Å for Al and 1.6 Å for In", "hse06_gap_eV": 2.51, "r2scan_rvv10_gap_without_spin_orbit_coupling_eV": 1.75, "spin_orbit_coupling_included": true, "bare_ionisation_energy_eV": 6.79, "bare_electron_affinity_eV": 4.28}, "film": {"formula": "CsF", "space_group": "Fm-3m", "lattice_lengths_A": [5.951, 5.951, 5.951], "face": "(110)", "cells_in_the_ending": 1, "outer_planes_before_relaxing": "CsF, CsF at 2.1 Å", "on_the_relaxed_bare_face": "each element's outermost atom lies at a depth of 0.0 Å for Cs and 0.2 Å for F", "note": "The lattice lengths are the unstrained crystal's, and the bare levels the strained film's.", "hse06_gap_eV": 7.35, "r2scan_rvv10_gap_without_spin_orbit_coupling_eV": 6.09, "spin_orbit_coupling_included": true, "bare_ionisation_energy_eV": 6.66, "bare_electron_affinity_eV": -0.68}, "fit": "4 cells of CsF(110) on 3 of AlInN₂(100), with [001] along [010], in 92.8 Å² and 216 atoms; the film is strained by −3.2% and −4.3% in the plane and +4.3% along its normal", "values": {"valence_offset_eV": -3.65, "conduction_offset_eV": 1.18, "work_of_separation_J_per_m2": 1.04, "shortest_distance_across_A": 1.75, "interface_dipole_eV": -3.78, "alignment": "straddling (type I), with the lower conduction edge in AlInN₂ and the higher valence edge in AlInN₂"}, "standard_errors": {}, "definitions": {"valence_offset_eV": "The film's valence edge less the substrate's.", "conduction_offset_eV": "The film's conduction edge less the substrate's.", "work_of_separation_J_per_m2": "The energy to part the interface into two relaxed slabs, with the film still strained.", "shortest_distance_across_A": "The shortest distance between an atom of the substrate and one of the film.", "interface_dipole_eV": "How far joining raises the film's levels against the substrate's, from where a common vacuum level puts them."}, "search": ["the learned potential PET-MAD, with D3's dispersion, relaxed 32 placings of 2 pairs of endings, and has a work of separation of 1.03 J/m² for this one", "AlInN₂ ends, before relaxing and in one cell of its face, in Al₂N₂, In₂N₂ at 1.6 Å", "CsF ends, before relaxing and in one cell of its face, in CsF, CsF at 2.1 Å", "AlInN₂'s indices are on its ordered cell's axes, and its (100) is the (11-20) face of its parent wurtzite"], "other_endings": ["in the same DFT with AlInN₂ ending in In₂N₂, Al₂N₂ at 1.6 Å, which ranks 0.23 J/m² behind: valence offset −3.51 eV, conduction offset +1.32 eV, dipole −2.57 eV and work of separation 0.81 J/m², with a bare ionisation energy of 5.72 eV for AlInN₂ and F–In nearest across (its joined cell's furthest atom, of F, moved 1.53 Å; less sure, for a rearranged joined cell)"], "bonding": "shortest distance across 1.75 Å (F–Al, the film's atom first); contacts within 1.17 times their covalent radii and 0.7 Å of both atoms' shortest: F–Al 3.2 per nm² at 1.75–1.77 Å, Cs–N 5.4 per nm² at 2.84–3.42 Å, Cs–Al 2.2 per nm² at 3.29–3.62 Å", "structure": {"cell_A": [[0.0, 5.762, 0.0], [-16.105, 0.0, 0.0], [0.0, 0.0, 51.2]], "symbols": "In In N N Al Al N N In In N N Al Al N N In In N N Al Al N N In In N N Al Al N N In In N N Al Al N N In In N N Al Al N N In In N N Al Al N N In In N N Al Al N N In In N N Al Al N N In In N N Al Al N N In In N N Al Al N N In In N N Al Al N N In In N N Al Al N N In In N N Al Al N N In In N N Al Al N N In In N N Al Al N N In In N N Al Al N N In In N N Al Al N N Cs F Cs F Cs F Cs F Cs F Cs F Cs F Cs F Cs F Cs F Cs F Cs F Cs F Cs F Cs F Cs F Cs F Cs F Cs F Cs F Cs F Cs F Cs F Cs F Cs F Cs F Cs F Cs F Cs F Cs F Cs F Cs F Cs F Cs F Cs F Cs F", "substrate_atoms": 144, "positions_from_the_learned_potential_A": [[-10.67, 4.85, 6.59], [-7.98, 0.91, 6.59], [-8.61, 4.69, 6.55], [-5.93, 1.07, 6.55], [-8.06, 3.81, 8.11], [-10.75, 1.95, 8.11], [-6.18, 3.65, 8.09], [-8.87, 2.11, 8.1], [-10.75, 4.75, 9.77], [-8.06, 1.01, 9.77], [-8.56, 4.67, 9.78], [-5.88, 1.1, 9.78], [-8.04, 3.81, 11.41], [-10.73, 1.96, 11.41], [-6.16, 3.65, 11.41], [-8.85, 2.11, 11.41], [-10.73, 4.75, 13.05], [-8.05, 1.01, 13.05], [-8.55, 4.67, 13.05], [-5.87, 1.09, 13.05], [-8.04, 3.81, 14.7], [-10.73, 1.96, 14.7], [-6.16, 3.65, 14.7], [-8.85, 2.11, 14.7], [-10.73, 4.75, 16.34], [-8.05, 1.01, 16.34], [-8.55, 4.67, 16.34], [-5.87, 1.09, 16.34], [-8.04, 3.81, 17.99], [-10.73, 1.96, 17.99], [-6.16, 3.65, 17.99], [-8.85, 2.11, 17.99], [-10.73, 4.75, 19.63], [-8.05, 1.01, 19.63], [-8.55, 4.67, 19.63], [-5.87, 1.09, 19.63], [-8.03, 3.79, 21.27], [-10.72, 1.97, 21.23], [-6.14, 3.68, 21.29], [-8.84, 2.09, 21.29], [-10.74, 4.78, 22.97], [-8.1, 0.97, 22.99], [-8.56, 4.64, 22.9], [-5.92, 1.09, 22.83], [-8.02, 3.66, 24.48], [-10.6, 2.2, 24.23], [-6.19, 3.66, 24.62], [-8.86, 2.02, 24.64], [-5.3, 4.85, 6.59], [-2.61, 0.91, 6.59], [-3.24, 4.69, 6.55], [-0.56, 1.07, 6.55], [-2.69, 3.81, 8.11], [-5.38, 1.95, 8.11], [-0.81, 3.65, 8.09], [-3.5, 2.11, 8.1], [-5.38, 4.75, 9.77], [-2.69, 1.01, 9.77], [-3.19, 4.67, 9.78], [-0.51, 1.1, 9.78], [-2.67, 3.81, 11.41], [-5.36, 1.96, 11.41], [-0.8, 3.65, 11.41], [-3.48, 2.11, 11.41], [-5.36, 4.75, 13.05], [-2.68, 1.01, 13.05], [-3.18, 4.67, 13.05], [-0.5, 1.09, 13.05], [-2.67, 3.81, 14.7], [-5.36, 1.96, 14.7], [-0.8, 3.65, 14.7], [-3.48, 2.11, 14.7], [-5.36, 4.75, 16.34], [-2.68, 1.01, 16.34], [-3.18, 4.67, 16.34], [-0.5, 1.09, 16.34], [-2.67, 3.81, 17.99], [-5.36, 1.96, 17.99], [-0.8, 3.65, 17.99], [-3.48, 2.11, 17.99], [-5.36, 4.75, 19.63], [-2.68, 1.01, 19.63], [-3.18, 4.67, 19.63], [-0.5, 1.09, 19.63], [-2.67, 3.81, 21.28], [-5.35, 1.97, 21.22], [-0.78, 3.69, 21.31], [-3.47, 2.1, 21.29], [-5.4, 4.81, 22.99], [-2.71, 0.99, 22.98], [-3.21, 4.66, 22.91], [-0.55, 1.09, 22.84], [-2.69, 3.71, 24.5], [-5.24, 2.24, 24.11], [-0.86, 3.64, 24.64], [-3.53, 2.06, 24.59], [-16.03, 4.85, 6.59], [-13.35, 0.91, 6.59], [-13.98, 4.69, 6.55], [-11.29, 1.07, 6.55], [-13.43, 3.81, 8.11], [-0.01, 1.95, 8.11], [-11.55, 3.65, 8.09], [-14.24, 2.11, 8.1], [-0.01, 4.75, 9.77], [-13.43, 1.01, 9.77], [-13.93, 4.67, 9.78], [-11.25, 1.1, 9.78], [-13.41, 3.81, 11.41], [-16.09, 1.96, 11.41], [-11.53, 3.65, 11.41], [-14.22, 2.11, 11.41], [-16.1, 4.75, 13.05], [-13.42, 1.01, 13.05], [-13.92, 4.67, 13.05], [-11.24, 1.09, 13.05], [-13.41, 3.81, 14.7], [-16.09, 1.96, 14.7], [-11.53, 3.65, 14.7], [-14.22, 2.11, 14.7], [-16.1, 4.75, 16.34], [-13.42, 1.01, 16.34], [-13.92, 4.67, 16.34], [-11.24, 1.09, 16.34], [-13.41, 3.81, 17.99], [-16.09, 1.96, 17.99], [-11.53, 3.65, 17.99], [-14.22, 2.11, 17.99], [-16.1, 4.75, 19.63], [-13.42, 1.01, 19.63], [-13.92, 4.67, 19.63], [-11.24, 1.09, 19.63], [-13.41, 3.81, 21.28], [-16.08, 1.98, 21.22], [-11.52, 3.68, 21.28], [-14.2, 2.1, 21.28], [-0.02, 4.8, 23.03], [-13.42, 1.01, 22.99], [-13.95, 4.69, 22.91], [-11.25, 1.09, 22.86], [-13.38, 3.74, 24.48], [-16.0, 2.22, 24.14], [-11.56, 3.67, 24.55], [-14.27, 2.11, 24.55], [-14.57, 0.71, 44.65], [-2.46, 3.59, 44.41], [-0.45, 3.59, 42.37], [-0.48, 0.71, 42.57], [-14.56, 0.71, 40.21], [-14.55, 3.59, 40.12], [-0.46, 3.59, 37.97], [-0.46, 0.71, 37.97], [-14.56, 0.71, 35.78], [-14.56, 3.59, 35.78], [-0.46, 3.59, 33.58], [-0.46, 0.71, 33.58], [-14.62, 0.73, 31.51], [-14.9, 3.63, 31.3], [-0.38, 3.95, 28.96], [-0.35, 1.06, 29.2], [-14.18, 1.28, 27.26], [-13.85, 4.57, 25.97], [-2.49, 0.71, 44.65], [-6.49, 3.59, 44.41], [-4.48, 3.59, 42.37], [-4.5, 0.71, 42.57], [-2.48, 0.71, 40.21], [-2.47, 3.59, 40.12], [-4.49, 3.59, 37.97], [-4.49, 0.71, 37.97], [-2.48, 0.71, 35.78], [-2.48, 3.59, 35.78], [-4.49, 3.59, 33.58], [-4.49, 0.71, 33.58], [-2.51, 0.91, 31.3], [-2.53, 3.81, 30.86], [-4.64, 3.75, 28.85], [-4.46, 0.87, 28.96], [-2.31, 1.1, 27.0], [-3.25, 4.48, 26.0], [-6.52, 0.71, 44.65], [-10.51, 3.59, 44.41], [-8.51, 3.59, 42.37], [-8.53, 0.71, 42.57], [-6.51, 0.71, 40.21], [-6.5, 3.59, 40.12], [-8.52, 3.59, 37.97], [-8.52, 0.71, 37.97], [-6.5, 0.71, 35.78], [-6.5, 3.59, 35.78], [-8.52, 3.59, 33.58], [-8.52, 0.71, 33.58], [-6.46, 0.62, 31.31], [-6.4, 3.49, 31.16], [-8.61, 3.17, 28.85], [-8.25, 0.28, 29.01], [-6.59, 0.59, 26.64], [-8.5, 4.52, 25.94], [-10.54, 0.71, 44.65], [-14.54, 3.59, 44.41], [-12.53, 3.59, 42.37], [-12.56, 0.71, 42.57], [-10.54, 0.71, 40.21], [-10.52, 3.59, 40.12], [-12.54, 3.59, 37.97], [-12.54, 0.71, 37.97], [-10.53, 0.71, 35.78], [-10.53, 3.59, 35.78], [-12.54, 3.59, 33.58], [-12.54, 0.71, 33.58], [-10.34, 0.57, 31.28], [-10.37, 3.45, 31.41], [-12.55, 3.39, 29.69], [-12.62, 0.41, 29.51], [-10.87, 5.53, 26.94], [-11.07, 2.54, 27.65]], "relaxed_positions_A": [[-10.67, 4.85, 6.59], [-7.98, 0.91, 6.59], [-8.61, 4.69, 6.55], [-5.93, 1.07, 6.55], [-8.06, 3.81, 8.11], [-10.75, 1.95, 8.11], [-6.18, 3.65, 8.09], [-8.87, 2.11, 8.1], [-10.75, 4.75, 9.77], [-8.06, 1.01, 9.77], [-8.56, 4.67, 9.78], [-5.88, 1.1, 9.78], [-8.04, 3.81, 11.41], [-10.73, 1.96, 11.41], [-6.16, 3.65, 11.41], [-8.85, 2.11, 11.41], [-10.73, 4.75, 13.05], [-8.05, 1.01, 13.05], [-8.55, 4.67, 13.05], [-5.87, 1.09, 13.05], [-8.04, 3.81, 14.7], [-10.73, 1.96, 14.7], [-6.16, 3.65, 14.7], [-8.85, 2.11, 14.7], [-10.73, 4.75, 16.34], [-8.05, 1.01, 16.34], [-8.55, 4.67, 16.34], [-5.87, 1.09, 16.34], [-8.04, 3.81, 17.99], [-10.73, 1.96, 17.99], [-6.16, 3.65, 17.99], [-8.85, 2.11, 17.99], [-10.73, 4.75, 19.63], [-8.05, 1.01, 19.63], [-8.55, 4.67, 19.63], [-5.87, 1.09, 19.63], [-8.04, 3.8, 21.27], [-10.72, 1.97, 21.24], [-6.15, 3.68, 21.3], [-8.84, 2.09, 21.29], [-10.74, 4.79, 22.97], [-8.1, 0.98, 23.0], [-8.56, 4.64, 22.91], [-5.91, 1.1, 22.85], [-8.03, 3.67, 24.48], [-10.6, 2.21, 24.25], [-6.2, 3.67, 24.64], [-8.86, 2.03, 24.66], [-5.3, 4.85, 6.59], [-2.61, 0.91, 6.59], [-3.24, 4.69, 6.55], [-0.56, 1.07, 6.55], [-2.69, 3.81, 8.11], [-5.38, 1.95, 8.11], [-0.81, 3.65, 8.09], [-3.5, 2.11, 8.1], [-5.38, 4.75, 9.77], [-2.69, 1.01, 9.77], [-3.19, 4.67, 9.78], [-0.51, 1.1, 9.78], [-2.67, 3.81, 11.41], [-5.36, 1.96, 11.41], [-0.8, 3.65, 11.41], [-3.48, 2.11, 11.41], [-5.36, 4.75, 13.05], [-2.68, 1.01, 13.05], [-3.18, 4.67, 13.05], [-0.5, 1.09, 13.05], [-2.67, 3.81, 14.7], [-5.36, 1.96, 14.7], [-0.8, 3.65, 14.7], [-3.48, 2.11, 14.7], [-5.36, 4.75, 16.34], [-2.68, 1.01, 16.34], [-3.18, 4.67, 16.34], [-0.5, 1.09, 16.34], [-2.67, 3.81, 17.99], [-5.36, 1.96, 17.99], [-0.8, 3.65, 17.99], [-3.48, 2.11, 17.99], [-5.36, 4.75, 19.63], [-2.68, 1.01, 19.63], [-3.18, 4.67, 19.63], [-0.5, 1.09, 19.63], [-2.67, 3.8, 21.28], [-5.36, 1.97, 21.22], [-0.78, 3.68, 21.31], [-3.47, 2.1, 21.29], [-5.39, 4.81, 23.0], [-2.71, 0.99, 22.98], [-3.21, 4.66, 22.92], [-0.54, 1.1, 22.85], [-2.7, 3.72, 24.51], [-5.24, 2.24, 24.14], [-0.87, 3.65, 24.67], [-3.53, 2.07, 24.59], [-16.03, 4.85, 6.59], [-13.35, 0.91, 6.59], [-13.98, 4.69, 6.55], [-11.29, 1.07, 6.55], [-13.43, 3.81, 8.11], [-0.01, 1.95, 8.11], [-11.55, 3.65, 8.09], [-14.24, 2.11, 8.1], [-0.01, 4.75, 9.77], [-13.43, 1.01, 9.77], [-13.93, 4.67, 9.78], [-11.25, 1.1, 9.78], [-13.41, 3.81, 11.41], [-16.09, 1.96, 11.41], [-11.53, 3.65, 11.41], [-14.22, 2.11, 11.41], [-16.1, 4.75, 13.05], [-13.42, 1.01, 13.05], [-13.92, 4.67, 13.05], [-11.24, 1.09, 13.05], [-13.41, 3.81, 14.7], [-16.09, 1.96, 14.7], [-11.53, 3.65, 14.7], [-14.22, 2.11, 14.7], [-16.1, 4.75, 16.34], [-13.42, 1.01, 16.34], [-13.92, 4.67, 16.34], [-11.24, 1.09, 16.34], [-13.41, 3.81, 17.99], [-16.09, 1.96, 17.99], [-11.53, 3.65, 17.99], [-14.22, 2.11, 17.99], [-16.1, 4.75, 19.63], [-13.42, 1.01, 19.63], [-13.92, 4.67, 19.63], [-11.24, 1.09, 19.63], [-13.41, 3.81, 21.28], [-16.08, 1.98, 21.22], [-11.52, 3.67, 21.28], [-14.21, 2.1, 21.29], [-0.02, 4.8, 23.03], [-13.42, 1.01, 22.99], [-13.94, 4.68, 22.91], [-11.24, 1.1, 22.88], [-13.38, 3.74, 24.49], [-16.0, 2.23, 24.16], [-11.56, 3.67, 24.57], [-14.26, 2.11, 24.57], [-14.57, 0.73, 44.57], [-2.46, 3.61, 44.33], [-0.45, 3.61, 42.29], [-0.48, 0.73, 42.49], [-14.56, 0.73, 40.13], [-14.55, 3.61, 40.04], [-0.47, 3.61, 37.89], [-0.47, 0.73, 37.89], [-14.56, 0.73, 35.69], [-14.56, 3.61, 35.69], [-0.47, 3.61, 33.5], [-0.47, 0.73, 33.5], [-14.6, 0.75, 31.45], [-14.87, 3.64, 31.28], [-0.42, 3.93, 28.98], [-0.37, 1.06, 29.2], [-14.2, 1.27, 27.28], [-13.86, 4.58, 25.97], [-2.49, 0.73, 44.57], [-6.49, 3.61, 44.33], [-4.48, 3.61, 42.29], [-4.5, 0.73, 42.49], [-2.49, 0.73, 40.13], [-2.47, 3.61, 40.04], [-4.49, 3.61, 37.89], [-4.49, 0.73, 37.89], [-2.48, 0.73, 35.69], [-2.48, 3.61, 35.69], [-4.49, 3.61, 33.5], [-4.49, 0.73, 33.5], [-2.51, 0.88, 31.27], [-2.52, 3.77, 30.95], [-4.58, 3.72, 28.88], [-4.42, 0.85, 28.94], [-2.24, 1.06, 26.96], [-3.28, 4.49, 26.0], [-6.52, 0.73, 44.57], [-10.52, 3.61, 44.33], [-8.51, 3.61, 42.29], [-8.53, 0.73, 42.49], [-6.51, 0.73, 40.13], [-6.5, 3.61, 40.04], [-8.52, 3.61, 37.89], [-8.52, 0.73, 37.89], [-6.5, 0.73, 35.69], [-6.5, 3.61, 35.69], [-8.52, 3.61, 33.5], [-8.52, 0.73, 33.5], [-6.46, 0.64, 31.24], [-6.37, 3.51, 31.16], [-8.56, 3.16, 28.66], [-8.23, 0.28, 28.98], [-6.51, 0.52, 26.65], [-8.52, 4.57, 25.9], [-10.54, 0.73, 44.57], [-14.54, 3.61, 44.33], [-12.53, 3.61, 42.29], [-12.56, 0.73, 42.49], [-10.54, 0.73, 40.13], [-10.52, 3.61, 40.04], [-12.54, 3.61, 37.89], [-12.54, 0.73, 37.89], [-10.53, 0.73, 35.69], [-10.53, 3.61, 35.69], [-12.54, 3.61, 33.5], [-12.54, 0.73, 33.5], [-10.31, 0.61, 31.14], [-10.4, 3.49, 31.39], [-12.55, 3.45, 29.64], [-12.61, 0.45, 29.49], [-10.9, 5.54, 26.91], [-11.04, 2.54, 27.67]], "largest_force_eV_per_A": 0.059}, "notes_on_the_results": {"warnings": ["The joined cell has rearranged, moving an atom of F in CsF by 2.5 Å, and another search could end elsewhere."]}, "run_times": ["structure search with the learned potential PET-MAD and D3 (216 atoms): 415 s on 16 vCPUs (Intel Xeon).", "r²SCAN+rVV10 potentials and edges of a bulk crystal in our DFT code, 2 runs (2 to 8 atoms): 5 to 6 s each on 16 vCPUs (AMD EPYC).", "HSE06 band edges of a bulk crystal in our DFT code, 2 runs (2 to 8 atoms): 6 to 9 s each on 16 vCPUs (AMD EPYC).", "r²SCAN+rVV10 relaxation of a slab in our DFT code, 5 runs (72 to 216 atoms): 79 to 916 s each on 16 vCPUs (AMD EPYC).", "r²SCAN+rVV10 single point of a slab in our DFT code, 5 runs (72 to 216 atoms): 23 to 253 s each on 16 vCPUs (AMD EPYC)."]}